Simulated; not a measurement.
{"material": "P4₂/mnm MoO₂(100) on P6₃/m AcBr₃(10-10)", "family": "metals on semiconductors and insulators", "design": {"substrate": "AcBr3", "film": "MoO2 P4_2/mnm", "fit": 1}, "method": "One abrupt interface between two stoichiometric slabs in vacuum, at 0 K, with the film strained to the substrate. Indices are on the axes of each space group's standard setting. Each crystal was relaxed beforehand in r²SCAN+rVV10 in VASP. The learned potential PET-MAD ranked its faces and endings, and with D3 chose the arrangement, and but for magnetic metals and some other magnets set the film's thinning and inner displacements and each slab's far face, which DFT holds as they are. r²SCAN+rVV10 in our DFT code (PAW, 480 eV, dipole correction) relaxed up to 6 Å on each side of the interface, and the same atoms of each slab alone, for up to three pairs of endings. The values are those of the pair with the highest work of separation less the cost of its two cuts, which is the potential's less what the bare slabs gain in DFT. Band edges are those of the unstrained bulk crystals in HSE06, plus any spin–orbit shift from r²SCAN in VASP, lined up by the atoms' potentials in each slab's middle, and followed to the interface along any field there.", "check_against_measurements": {"summary": "The barriers were compared with published measurements on 249 pairs, whatever face was measured and with a pair's two barriers related by its measured gap, and were 0.45 eV off for electrons and 0.53 for holes (root mean square), with the largest misses on wide gaps. Their differences between two substrates under one metal beat predicting none, though for electrons only narrowly without the gaps of over 5 eV, but those between two metals on one substrate didn't: they were 0.44 eV off against 0.38, though 70% of those measured at 0.2 eV or more had the right sign. The works were compared with those of 62 pairs, mostly from liquid drops on ceramics or glass and then raised by 28% (the median by which the solid metals' calculated surface energies exceed their liquids' measured surface tensions), and were 0.76 J/m² too high on average, most of all on nitrides, SiC and diamond, and their differences were worse than predicting none (1.04 against 0.54 J/m²). The dipole is unchecked. Where two metals' barriers were calculated to differ by 0.65 eV or more, the measured difference was typically a third of that, so a ranking of metals is the calculation's, and may not hold in real contacts. The 25 electron barriers that were calculated at 0.6 eV or less, with 1.5 eV or more for holes, were 0.5 eV too low on average. About a fifth of the library was added after this comparison: most of its magnets, ordered alloys and semimetals, every crystal of over 24 atoms, and those with Pr, Nd or a noble gas. Eleven electron barriers with those metals, seven of them Cr's, were then 0.77 eV off, or 0.43 without Cr on BN, which was 2.2 eV too low. Three more were stopped unfinished.", "properties": {"electron barrier": {"bar": "missed, with an error in a change of substrate of 0.63 eV, against a bar of 0.40 and 1.31 for predicting no change", "least_change_taken_as_resolved": "0.65 eV"}, "hole barrier": {"bar": "missed, with an error in a change of substrate of 0.80 eV, against a bar of 0.40 and 1.71 for predicting no change", "least_change_taken_as_resolved": "0.8 eV"}}, "failed": {"a barrier's change between two metals on one substrate": "an error of 0.44 eV, against a bar of 0.40 and 0.38 for predicting no change", "work of separation": "an error in a change of 1.04 J/m², against a bar of 0.45 and 0.54 for predicting no change"}}, "known_limit": "Against measurements of liquid metals on crystals with a gap, this method's works of separation did worse than predicting no change. They are those of ideal, clean faces, and can be many times the measured ones, above all on diamond, SiC and nitrides.", "warnings": ["MoO₂ is taken to have no magnetic order, and so has no spin here, whether or not r²SCAN would give it a moment.", "Nothing tests how far the two crystals would react in time, or whether this interface could be grown. Other faces, endings or oxygen contents can give very different values."], "substrate": {"formula": "AcBr3", "space_group": "P6_3/m", "lattice_lengths_A": [8.083, 8.083, 4.706], "face": "(10-10)", "cells_in_the_ending": 1, "outer_planes_before_relaxing": "Br, AcBr at 1.6 Å, Br at 2.1 Å", "on_the_relaxed_bare_face": "each element's outermost atom lies at a depth of 0.0 Å for Br and 1.8 Å for Ac", "hse06_gap_eV": 4.93, "r2scan_rvv10_gap_without_spin_orbit_coupling_eV": 4.54, "spin_orbit_coupling_included": true, "bare_ionisation_energy_eV": 7.73, "bare_electron_affinity_eV": 2.81}, "film": {"formula": "MoO2", "space_group": "P4_2/mnm", "lattice_lengths_A": [4.912, 4.912, 2.706], "face": "(100)", "cells_in_the_ending": 1, "outer_planes_before_relaxing": "O, Mo at 1.1 Å, O at 2.1 Å, O at 2.5 Å", "on_the_relaxed_bare_face": "each element's outermost atom lies at a depth of 0.0 Å for O and 1.3 Å for Mo", "note": "The lattice lengths are the unstrained crystal's, and the bare levels the strained film's.", "bare_work_function_eV": 6.24}, "fit": "3 cells of MoO₂(100) on 1 of AcBr₃(10-10), with [010] along [0001], in 38.0 Å² and 69 atoms; the film is strained by −0.4% and −4.2% in the plane and +3.1% along its normal", "values": {"electron_barrier_eV": 3.22, "hole_barrier_eV": 1.71, "work_of_separation_J_per_m2": 0.6, "shortest_distance_across_A": 2.61, "interface_dipole_eV": 0.22}, "standard_errors": {}, "definitions": {"electron_barrier_eV": "The substrate's conduction edge less the Fermi level.", "hole_barrier_eV": "The Fermi level less the substrate's valence edge.", "work_of_separation_J_per_m2": "The energy to part the interface into two relaxed slabs, with the film still strained.", "shortest_distance_across_A": "The shortest distance between an atom of the substrate and one of the film.", "interface_dipole_eV": "How far joining raises the film's levels against the substrate's, from where a common vacuum level puts them."}, "search": ["the learned potential PET-MAD, with D3's dispersion, relaxed 32 placings, and has a work of separation of 0.57 J/m² for this one", "AcBr₃ ends, before relaxing and in one cell of its face, in Br, AcBr at 1.6 Å, Br at 2.1 Å", "MoO₂ ends, before relaxing and in one cell of its face, in O, Mo at 1.1 Å, O at 2.1 Å, O at 2.5 Å"], "other_endings": [], "bonding": "shortest distance across 2.61 Å (O–Ac, the film's atom first); contacts within 1.17 times their covalent radii and 0.7 Å of both atoms' shortest: O–Ac 2.6 per nm² at 2.61 Å, Mo–Br 2.6 per nm² at 2.82 Å", "structure": {"cell_A": [[4.706, 0.0, 0.0], [0.0, 8.083, 0.0], [0.0, 0.0, 48.0]], "symbols": "Br Br Ac Br Br Ac Br Br Br Br Ac Br Br Ac Br Br Br Br Ac Br Br Ac Br Br O Mo O O Mo O O Mo O O Mo O O Mo O O Mo O O Mo O O Mo O O Mo O O Mo O O Mo O O Mo O O Mo O O Mo O O Mo O", "substrate_atoms": 24, "positions_from_the_learned_potential_A": [[3.53, 5.13, 7.37], [3.53, 1.9, 8.8], [1.18, 4.11, 9.21], [1.17, 7.28, 9.41], [3.53, 4.88, 11.21], [3.52, 0.01, 11.4], [1.18, 2.16, 11.73], [1.18, 6.78, 13.12], [3.53, 1.3, 14.32], [3.53, 5.93, 15.79], [1.18, 0.0, 16.05], [1.18, 3.19, 16.39], [3.53, 0.85, 18.04], [3.53, 4.04, 18.38], [1.18, 6.19, 18.64], [1.18, 2.74, 20.12], [3.53, 5.34, 21.32], [3.54, 1.9, 22.77], [1.17, 4.05, 23.1], [1.18, 7.27, 23.32], [3.52, 4.86, 24.98], [3.53, 8.08, 25.43], [1.2, 2.14, 25.7], [1.16, 6.69, 26.89], [4.31, 0.24, 40.63], [4.06, 6.97, 39.3], [2.87, 0.24, 38.47], [0.6, 6.97, 37.93], [1.69, 0.23, 36.81], [2.79, 6.97, 35.82], [0.43, 0.23, 35.38], [4.06, 6.97, 34.31], [2.95, 0.23, 33.3], [0.58, 6.98, 32.78], [1.73, 0.23, 31.83], [2.88, 6.99, 30.71], [0.65, 0.25, 30.06], [4.08, 7.02, 29.32], [3.58, 0.31, 27.99], [4.31, 2.93, 40.63], [4.06, 1.58, 39.3], [2.87, 2.93, 38.47], [0.6, 1.58, 37.93], [1.69, 2.93, 36.81], [2.79, 1.58, 35.82], [0.43, 2.93, 35.38], [4.06, 1.58, 34.31], [2.95, 2.93, 33.3], [0.58, 1.57, 32.78], [1.72, 2.91, 31.85], [2.9, 1.58, 30.78], [0.63, 2.92, 30.12], [4.08, 1.59, 29.37], [3.75, 2.92, 28.03], [4.31, 5.62, 40.63], [4.06, 4.28, 39.3], [2.87, 5.62, 38.47], [0.6, 4.28, 37.93], [1.69, 5.62, 36.81], [2.79, 4.27, 35.82], [0.43, 5.62, 35.38], [4.06, 4.28, 34.31], [2.95, 5.63, 33.29], [0.6, 4.28, 32.78], [1.72, 5.65, 31.82], [2.85, 4.27, 30.79], [0.55, 5.62, 30.13], [4.04, 4.23, 29.4], [3.52, 5.58, 28.18]], "relaxed_positions_A": [[3.53, 5.13, 7.37], [3.53, 1.9, 8.8], [1.18, 4.11, 9.21], [1.17, 7.28, 9.41], [3.53, 4.88, 11.21], [3.52, 0.01, 11.4], [1.18, 2.16, 11.73], [1.18, 6.78, 13.12], [3.53, 1.3, 14.32], [3.53, 5.93, 15.79], [1.18, 0.0, 16.05], [1.18, 3.19, 16.39], [3.53, 0.85, 18.04], [3.53, 4.04, 18.38], [1.18, 6.19, 18.64], [1.18, 2.74, 20.12], [3.53, 5.34, 21.32], [3.53, 1.91, 22.82], [1.17, 4.05, 23.05], [1.18, 7.25, 23.36], [3.52, 4.88, 24.99], [3.53, 8.08, 25.39], [1.2, 2.13, 25.76], [1.16, 6.72, 26.96], [4.41, 0.27, 40.55], [4.16, 7.01, 39.22], [2.98, 0.27, 38.4], [0.7, 7.01, 37.85], [1.79, 0.27, 36.73], [2.9, 7.0, 35.74], [0.54, 0.27, 35.31], [4.16, 7.01, 34.24], [3.04, 0.27, 33.21], [0.68, 7.02, 32.71], [1.85, 0.25, 31.73], [3.08, 7.01, 30.68], [0.85, 0.3, 29.93], [4.24, 7.05, 29.24], [3.61, 0.36, 27.98], [4.41, 2.97, 40.55], [4.16, 1.62, 39.22], [2.98, 2.97, 38.4], [0.7, 1.62, 37.85], [1.79, 2.96, 36.73], [2.9, 1.62, 35.74], [0.54, 2.96, 35.31], [4.16, 1.62, 34.24], [3.03, 2.96, 33.22], [0.69, 1.61, 32.7], [1.82, 2.93, 31.75], [3.09, 1.61, 30.76], [0.84, 2.95, 29.96], [4.23, 1.62, 29.33], [3.82, 3.0, 28.04], [4.41, 5.66, 40.55], [4.16, 4.31, 39.22], [2.98, 5.66, 38.4], [0.7, 4.31, 37.85], [1.79, 5.66, 36.73], [2.9, 4.31, 35.74], [0.54, 5.66, 35.31], [4.16, 4.31, 34.24], [3.04, 5.67, 33.21], [0.7, 4.31, 32.7], [1.83, 5.72, 31.74], [3.04, 4.31, 30.79], [0.76, 5.65, 29.99], [4.17, 4.29, 29.38], [3.46, 5.6, 28.2]], "largest_force_eV_per_A": 0.181}, "run_times": ["structure search with the learned potential PET-MAD and D3 (69 atoms): 164 s on 16 vCPUs (AMD EPYC).", "r²SCAN+rVV10 potentials and edges of a bulk crystal in our DFT code (8 atoms): 7 s on 16 vCPUs (Intel Xeon).", "HSE06 band edges of a bulk crystal in our DFT code (8 atoms): 58 s on 16 vCPUs (AMD EPYC).", "r²SCAN+rVV10 relaxation of a slab in our DFT code, 2 runs (24 to 69 atoms): 85 to 749 s each on 16 vCPUs (AMD EPYC, Intel Xeon).", "r²SCAN+rVV10 single point of a slab in our DFT code, 2 runs (24 to 69 atoms): 53 to 359 s each on 16 vCPUs (AMD EPYC).", "r²SCAN+rVV10 relaxation of a slab in our DFT code (45 atoms): 82 s on 16 vCPUs (Intel Xeon).", "r²SCAN+rVV10 single point of a slab in our DFT code (45 atoms): 79 s on 16 vCPUs (Intel Xeon)."]}